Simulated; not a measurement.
{"material": "P3₂21 SiO₂(01-11) on I-42d CuAlTe₂(110)", "family": "junctions of semiconductors and insulators", "design": {"substrate": "CuAlTe2", "film": "SiO2", "fit": 1}, "method": "One abrupt interface between two stoichiometric slabs in vacuum, at 0 K, with the film strained to the substrate. Indices are on the axes of each space group's standard setting. Each crystal was relaxed beforehand in r²SCAN+rVV10 in VASP. The learned potential PET-MAD ranked its faces and endings, and with D3 chose the arrangement, and but for magnetic metals and some other magnets set the film's thinning and inner displacements and each slab's far face, which DFT holds as they are. r²SCAN+rVV10 in our DFT code (PAW, 480 eV, dipole correction) relaxed up to 6 Å on each side of the interface, and the same atoms of each slab alone, for up to three pairs of endings. The values are those of the pair with the highest work of separation less the cost of its two cuts, which is the potential's less what the bare slabs gain in DFT. That pair's bare film is then compared, by its shape, with a table, made once beforehand, of the substrates that this library's calculations relaxed for the same cut of its face. Here the most like of them lies clearly above the lowest in a cell that tiles this one, of those with no more paired anions. So the film is also started from that lowest slab, strained to fit, and relaxed and run in the same way as the search's. It ends 0.69 J/m² lower, so the work of separation, the film's bare levels and the dipole are that film's. The field that carries the film's band edges to the interface in the joined cell is still fitted with the search's own film. Band edges are those of the unstrained bulk crystals in HSE06, plus any spin–orbit shift, lined up by the atoms' potentials in each slab's middle, and followed to the interface along any field there. The spin–orbit shifts of CuAlTe₂ are from r²SCAN in VASP.", "check_against_measurements": {"summary": "The valence offsets were compared with published measurements on 103 pairs, whatever face was measured, and the conduction offsets on 40, many of them derived from measured gaps. They were 0.91 and 0.93 eV off (root mean square). Half of the valence offsets were within 0.38 eV, but 19 missed by over 1 eV, and the worst by 3.9 eV. Sorted afterwards, those with a face that is said to be made neutral by a partly filled plane, or with a warning of a field, did no better than predicting no change, and those with a gap of over 6 eV were about 1.2 eV off. The work and the dipole are unchecked. About a fifth of the library was added after this comparison: most of its magnets, ordered alloys and semimetals, every crystal of over 24 atoms, and those with Pr, Nd or a noble gas.", "properties": {"valence offset": {"bar": "missed, with a mean error in a change of 0.92 eV, against a bar of 0.35 and 1.76 for predicting no change", "least_change_taken_as_resolved": "0.95 eV"}, "conduction offset": {"bar": "missed, with a mean error in a change of 0.70 eV, against a bar of 0.35 and 1.42 for predicting no change", "least_change_taken_as_resolved": "0.95 eV"}}}, "known_limit": "Our DFT code often warns that a k-mesh, which is shifted off Γ, lacks the crystal's symmetry. For 107 bulk crystals with that warning, the HSE06 gaps were within 0.1 eV of VASP's. Its effect on the slabs is untested.", "warnings": ["Nothing tests how far the two crystals would react in time, or whether this interface could be grown. Other faces, endings or oxygen contents can give very different values."], "caution": "Some of these results are doubtful; see the notes after them.", "substrate": {"formula": "CuAlTe2", "space_group": "I-42d", "lattice_lengths_A": [6.017, 6.017, 11.96], "face": "(110)", "cells_in_the_ending": 1, "outer_planes_before_relaxing": "CuAlTe₂, CuAlTe₂ at 2.2 Å", "on_the_relaxed_bare_face": "each element's outermost atom lies at a depth of 0.0 Å for Te, 1.0 Å for Cu and 1.1 Å for Al", "hse06_gap_eV": 2.11, "r2scan_rvv10_gap_without_spin_orbit_coupling_eV": 1.69, "spin_orbit_coupling_included": true, "bare_ionisation_energy_eV": 5.32, "bare_electron_affinity_eV": 3.21}, "film": {"formula": "SiO2", "space_group": "P3_221", "lattice_lengths_A": [4.874, 4.874, 5.383], "face": "(01-11)", "cells_in_the_ending": 1, "outer_planes_before_relaxing": "O, SiO at 0.9 Å, SiO₂ at 1.3 Å, SiO at 1.7 Å", "on_the_relaxed_bare_face": "each element's outermost atom lies at a depth of 0.0 Å for O and 0.9 Å for Si", "note": "The lattice lengths are the unstrained crystal's, and the bare levels the strained film's.", "hse06_gap_eV": 7.86, "r2scan_rvv10_gap_without_spin_orbit_coupling_eV": 6.59, "spin_orbit_coupling_included": false, "bare_ionisation_energy_eV": 9.18, "bare_electron_affinity_eV": 1.32}, "fit": "3 cells of SiO₂(01-11) on 2 of CuAlTe₂(110), with [1-213] along [1-11], in 101.8 Å² and 234 atoms; the film is strained by +1.5% and +0.3% in the plane and −0.2% along its normal", "values": {"valence_offset_eV": null, "conduction_offset_eV": null, "work_of_separation_J_per_m2": 0.44, "shortest_distance_across_A": 1.72, "interface_dipole_eV": null, "alignment": null}, "standard_errors": {"valence_offset_eV": null, "conduction_offset_eV": null, "interface_dipole_eV": null}, "definitions": {"valence_offset_eV": "The film's valence edge less the substrate's.", "conduction_offset_eV": "The film's conduction edge less the substrate's.", "work_of_separation_J_per_m2": "The energy to part the interface into two relaxed slabs, with the film still strained.", "shortest_distance_across_A": "The shortest distance between an atom of the substrate and one of the film.", "interface_dipole_eV": "How far joining raises the film's levels against the substrate's, from where a common vacuum level puts them.", "standard_errors": "Rough allowances for tied endings, a field in a slab, charge in r²SCAN's bands or a semimetal's gap on the k-mesh. They aren't statistical, and leave out the method's own error."}, "search": ["the learned potential PET-MAD, with D3's dispersion, relaxed 32 placings, and has a work of separation of 1.35 J/m² for this one, against its own bare slabs", "CuAlTe₂ ends, before relaxing and in one cell of its face, in CuAlTe₂, CuAlTe₂ at 2.2 Å", "SiO₂ ends, before relaxing and in one cell of its face, in O, SiO at 0.9 Å, SiO₂ at 1.3 Å, SiO at 1.7 Å", "SiO₂ is chiral, and the search may have laid it in either hand"], "other_endings": [], "bonding": "shortest distance across 1.72 Å (O–Al, the film's atom first); contacts within 1.17 times their covalent radii and 0.7 Å of both atoms' shortest: O–Al 2.0 per nm² at 1.72–1.73 Å, O–Te 1.0 per nm² at 1.98 Å, Si–Cu 2.0 per nm² at 2.26–2.36 Å, Si–Te 1.0 per nm² at 2.57 Å", "structure": {"cell_A": [[7.339, 0.0, 0.0], [2.527, 13.868, 0.0], [0.0, 0.0, 51.2]], "symbols": "Te Cu Al Te Te Cu Al Te Te Cu Al Te Te Cu Al Te Te Cu Al Te Te Cu Al Te Te Cu Al Te Te Cu Al Te Te Cu Al Te Te Cu Al Te Te Cu Al Te Te Cu Al Te Te Cu Al Te Te Cu Al Te Te Cu Al Te Te Cu Al Te Te Cu Al Te Te Cu Al Te O Si O O Si O O Si O O Si O O Si O O Si O O Si O O Si O O Si O O Si O O Si O O Si O O Si O O Si O O Si O O Si O O Si O O Si O O Si O O Si O O Si O O Si O O Si O O Si O O Si O O Si O O Si O O Si O O Si O O Si O O Si O O Si O O Si O O Si O O Si O O Si O O Si O O Si O O Si O O Si O O Si O O Si O O Si O O Si O O Si O O Si O O Si O O Si O O Si O O Si O O Si O O Si O O Si O O Si O", "substrate_atoms": 72, "positions_from_the_learned_potential_A": [[2.34, 6.09, 6.94], [4.53, 7.24, 7.64], [1.87, 3.65, 7.73], [7.25, 2.57, 6.6], [6.15, 6.0, 9.11], [6.5, 3.4, 8.89], [8.58, 7.01, 9.1], [3.84, 2.68, 9.13], [7.4, 2.6, 11.19], [2.49, 3.47, 11.17], [4.92, 6.9, 11.23], [2.44, 6.05, 11.26], [3.66, 2.57, 13.31], [1.26, 6.93, 13.35], [6.14, 3.47, 13.35], [6.17, 6.1, 13.39], [2.5, 6.1, 15.44], [4.93, 6.93, 15.48], [2.47, 3.47, 15.48], [7.33, 2.57, 15.52], [6.13, 6.04, 17.57], [6.14, 3.47, 17.61], [1.26, 6.93, 17.61], [3.71, 2.63, 17.64], [7.34, 2.65, 19.75], [2.49, 3.37, 19.82], [4.93, 6.91, 19.74], [2.49, 5.96, 19.69], [3.58, 2.56, 22.02], [8.51, 6.97, 21.6], [6.01, 3.51, 21.89], [6.09, 6.14, 21.97], [2.18, 6.35, 23.81], [2.75, 12.48, 24.26], [2.34, 3.81, 24.06], [7.34, 2.42, 23.88], [7.28, 13.02, 6.94], [6.93, 0.31, 7.64], [6.81, 10.58, 7.73], [4.84, 9.5, 6.6], [3.75, 12.93, 9.11], [4.09, 10.33, 8.89], [3.65, 0.07, 9.1], [8.77, 9.62, 9.13], [4.99, 9.53, 11.19], [7.43, 10.41, 11.17], [9.86, 13.83, 11.23], [7.38, 12.98, 11.26], [8.6, 9.5, 13.31], [6.2, 13.87, 13.35], [3.73, 10.4, 13.35], [3.77, 13.03, 13.39], [7.44, 13.03, 15.44], [2.53, 13.87, 15.48], [7.4, 10.4, 15.48], [4.93, 9.5, 15.52], [3.72, 12.97, 17.57], [3.73, 10.4, 17.61], [6.2, 13.87, 17.61], [8.64, 9.56, 17.64], [5.05, 9.52, 19.58], [7.41, 10.48, 19.69], [0.03, 0.02, 19.77], [7.4, 13.03, 19.79], [8.73, 9.52, 21.63], [6.27, 13.85, 21.98], [3.88, 10.34, 21.76], [3.83, 12.97, 21.92], [7.63, 12.75, 23.82], [4.53, 7.14, 23.96], [7.66, 10.05, 23.92], [5.08, 9.61, 23.91], [3.57, 1.77, 44.6], [0.99, 3.11, 42.62], [4.87, 4.07, 43.76], [7.66, 1.85, 43.32], [3.91, 2.74, 43.47], [7.41, 4.37, 42.79], [6.66, 12.63, 42.68], [5.88, 4.92, 42.9], [4.67, 2.09, 42.12], [5.41, 4.99, 41.34], [4.31, 1.91, 40.59], [0.84, 2.71, 40.67], [3.46, 0.54, 40.32], [7.14, 1.41, 40.15], [3.41, 3.07, 39.94], [5.7, 1.98, 39.74], [6.09, 12.92, 39.74], [6.15, 5.25, 38.9], [5.77, 12.91, 38.16], [5.92, 5.1, 37.31], [4.08, 1.31, 37.14], [5.07, 3.76, 37.01], [3.17, 0.0, 36.87], [6.69, 1.74, 36.74], [7.37, 5.06, 36.59], [5.19, 2.26, 36.44], [6.23, 13.06, 35.58], [4.93, 2.23, 34.84], [6.0, 12.92, 33.99], [5.77, 4.5, 33.83], [1.02, 2.33, 33.69], [4.85, 3.19, 33.55], [2.64, 0.31, 33.42], [7.45, 12.87, 33.28], [6.88, 5.45, 33.12], [5.39, 2.39, 32.27], [6.62, 5.42, 31.53], [5.14, 2.17, 30.69], [5.83, 12.24, 30.2], [4.3, 0.82, 30.44], [0.8, 1.79, 30.27], [4.29, 3.43, 30.14], [6.58, 2.12, 29.94], [6.98, 13.25, 29.71], [6.86, 5.35, 28.89], [6.92, 13.49, 28.12], [6.78, 5.29, 27.28], [5.11, 1.49, 26.33], [5.92, 4.0, 26.76], [4.09, 0.26, 26.68], [7.66, 2.09, 27.0], [2.57, 0.83, 26.64], [6.31, 2.53, 26.26], [6.72, 12.96, 25.57], [7.7, 11.02, 44.6], [5.12, 12.35, 42.62], [9.0, 13.31, 43.76], [4.45, 11.09, 43.32], [8.04, 11.99, 43.47], [4.2, 13.62, 42.79], [8.27, 8.0, 42.68], [0.15, 0.29, 42.9], [8.8, 11.34, 42.12], [7.01, 0.36, 41.34], [8.44, 11.16, 40.59], [4.97, 11.96, 40.67], [7.6, 9.78, 40.32], [3.93, 10.65, 40.15], [7.54, 12.32, 39.94], [2.49, 11.22, 39.74], [7.69, 8.3, 39.74], [0.41, 0.63, 38.9], [7.37, 8.28, 38.16], [0.18, 0.48, 37.31], [8.21, 10.56, 37.14], [9.2, 13.0, 37.01], [7.3, 9.25, 36.87], [3.48, 10.98, 36.74], [1.63, 0.44, 36.59], [9.32, 11.5, 36.44], [7.84, 8.44, 35.58], [9.06, 11.48, 34.84], [7.61, 8.29, 33.99], [2.56, 13.75, 33.83], [5.15, 11.57, 33.69], [8.98, 12.44, 33.55], [6.77, 9.55, 33.42], [1.71, 8.25, 33.28], [1.14, 0.83, 33.12], [2.18, 11.63, 32.27], [0.88, 0.8, 31.53], [9.26, 11.42, 30.68], [7.48, 7.59, 30.2], [8.42, 10.07, 30.34], [4.88, 10.92, 30.19], [8.43, 12.67, 30.1], [3.36, 11.4, 29.96], [8.6, 8.62, 29.63], [1.49, 1.01, 29.04], [8.48, 8.72, 28.01], [1.2, 0.82, 27.48], [8.9, 11.15, 27.09], [2.85, 13.37, 27.23], [8.12, 9.76, 26.81], [4.2, 11.15, 26.95], [6.52, 9.98, 26.77], [2.86, 11.93, 26.44], [8.46, 9.33, 25.28], [1.97, 6.39, 44.6], [6.72, 7.73, 42.62], [3.26, 8.69, 43.76], [6.06, 6.47, 43.32], [2.3, 7.37, 43.47], [5.8, 8.99, 42.79], [2.53, 3.38, 42.68], [4.28, 9.54, 42.9], [3.06, 6.72, 42.12], [3.8, 9.61, 41.34], [2.71, 6.53, 40.59], [6.57, 7.33, 40.67], [1.86, 5.16, 40.32], [5.54, 6.03, 40.15], [1.8, 7.7, 39.94], [4.1, 6.6, 39.74], [1.96, 3.68, 39.74], [4.54, 9.87, 38.9], [1.64, 3.66, 38.16], [4.31, 9.72, 37.31], [2.48, 5.93, 37.14], [3.46, 8.38, 37.01], [1.56, 4.63, 36.87], [5.09, 6.36, 36.74], [5.76, 9.68, 36.59], [3.58, 6.88, 36.44], [2.1, 3.82, 35.58], [3.32, 6.85, 34.84], [1.87, 3.67, 33.99], [4.17, 9.12, 33.83], [6.75, 6.95, 33.69], [3.25, 7.82, 33.55], [1.04, 4.93, 33.42], [3.32, 3.63, 33.28], [5.27, 10.07, 33.12], [3.79, 7.01, 32.27], [5.01, 10.04, 31.53], [3.55, 6.85, 30.67], [1.64, 3.13, 30.6], [2.7, 5.5, 30.4], [6.51, 6.3, 30.17], [2.73, 8.08, 30.03], [4.99, 6.79, 29.96], [2.8, 3.99, 29.87], [5.28, 9.9, 29.01], [2.56, 3.89, 28.28], [5.05, 9.88, 27.42], [3.43, 6.01, 27.0], [4.28, 8.5, 26.98], [2.47, 4.7, 26.9], [6.0, 6.58, 26.67], [8.27, 5.2, 26.69], [4.47, 7.04, 26.31], [2.88, 3.71, 25.69]], "relaxed_positions_A": [[2.34, 6.09, 6.94], [4.53, 7.24, 7.64], [1.87, 3.65, 7.73], [7.25, 2.57, 6.6], [6.15, 6.0, 9.11], [6.5, 3.4, 8.89], [8.58, 7.01, 9.1], [3.84, 2.68, 9.13], [7.4, 2.6, 11.19], [2.49, 3.47, 11.17], [4.92, 6.9, 11.23], [2.44, 6.05, 11.26], [3.66, 2.57, 13.31], [1.26, 6.93, 13.35], [6.14, 3.47, 13.35], [6.17, 6.1, 13.39], [2.5, 6.1, 15.44], [4.93, 6.93, 15.48], [2.47, 3.47, 15.48], [7.33, 2.57, 15.52], [6.13, 6.04, 17.57], [6.14, 3.47, 17.61], [1.26, 6.93, 17.61], [3.71, 2.63, 17.64], [7.32, 2.64, 19.76], [2.46, 3.36, 19.8], [4.93, 6.91, 19.74], [2.48, 5.94, 19.68], [3.55, 2.57, 22.02], [8.52, 6.96, 21.59], [5.99, 3.5, 21.89], [6.1, 6.13, 21.99], [2.16, 6.39, 23.85], [2.69, 12.45, 24.24], [2.33, 3.84, 24.06], [7.34, 2.42, 23.89], [7.28, 13.02, 6.94], [6.93, 0.31, 7.64], [6.81, 10.58, 7.73], [4.84, 9.5, 6.6], [3.75, 12.93, 9.11], [4.09, 10.33, 8.89], [3.65, 0.07, 9.1], [8.77, 9.62, 9.13], [4.99, 9.53, 11.19], [7.43, 10.41, 11.17], [9.86, 13.83, 11.23], [7.38, 12.98, 11.26], [8.6, 9.5, 13.31], [6.2, 13.87, 13.35], [3.73, 10.4, 13.35], [3.77, 13.03, 13.39], [7.44, 13.03, 15.44], [2.53, 13.87, 15.48], [7.4, 10.4, 15.48], [4.93, 9.5, 15.52], [3.72, 12.97, 17.57], [3.73, 10.4, 17.61], [6.2, 13.87, 17.61], [8.64, 9.56, 17.64], [5.04, 9.52, 19.6], [7.4, 10.48, 19.67], [0.01, -0.01, 19.78], [7.36, 13.02, 19.81], [8.7, 9.51, 21.62], [6.19, 13.85, 21.96], [3.86, 10.31, 21.77], [3.78, 12.94, 21.94], [7.58, 12.76, 23.77], [4.54, 7.09, 23.96], [7.64, 10.06, 23.94], [5.05, 9.58, 23.96], [3.58, 1.78, 44.6], [1.0, 3.11, 42.62], [4.88, 4.07, 43.76], [7.67, 1.85, 43.32], [3.92, 2.75, 43.47], [7.42, 4.38, 42.79], [6.67, 12.63, 42.68], [5.89, 4.92, 42.9], [4.68, 2.1, 42.12], [5.42, 4.99, 41.33], [4.32, 1.92, 40.59], [0.85, 2.72, 40.67], [3.47, 0.54, 40.32], [7.15, 1.41, 40.15], [3.42, 3.08, 39.94], [5.71, 1.98, 39.74], [6.1, 12.93, 39.74], [6.16, 5.25, 38.9], [5.78, 12.91, 38.16], [5.93, 5.11, 37.3], [4.09, 1.32, 37.14], [5.08, 3.77, 37.01], [3.18, 0.01, 36.87], [6.7, 1.74, 36.74], [7.38, 5.07, 36.59], [5.2, 2.26, 36.44], [6.24, 13.07, 35.58], [4.94, 2.24, 34.84], [6.01, 12.92, 33.99], [5.78, 4.51, 33.83], [1.03, 2.33, 33.69], [4.86, 3.2, 33.55], [2.65, 0.31, 33.42], [7.46, 12.88, 33.28], [6.89, 5.45, 33.12], [5.4, 2.39, 32.27], [6.63, 5.43, 31.53], [5.16, 2.18, 30.69], [5.84, 12.24, 30.22], [4.31, 0.83, 30.45], [0.82, 1.79, 30.27], [4.31, 3.44, 30.15], [6.6, 2.13, 29.95], [6.99, 13.26, 29.71], [6.88, 5.35, 28.9], [6.91, 13.49, 28.12], [6.8, 5.29, 27.28], [5.12, 1.49, 26.35], [5.93, 3.99, 26.78], [4.1, 0.25, 26.66], [7.66, 2.09, 27.02], [2.58, 0.82, 26.64], [6.33, 2.52, 26.25], [6.75, 12.96, 25.56], [7.71, 11.02, 44.6], [5.13, 12.36, 42.62], [9.01, 13.32, 43.76], [4.46, 11.1, 43.32], [8.05, 11.99, 43.47], [4.21, 13.62, 42.79], [8.28, 8.01, 42.68], [0.16, 0.3, 42.9], [8.81, 11.35, 42.12], [7.02, 0.37, 41.33], [8.45, 11.16, 40.59], [4.98, 11.96, 40.67], [7.61, 9.79, 40.32], [3.94, 10.66, 40.15], [7.55, 12.32, 39.94], [2.5, 11.23, 39.74], [7.7, 8.31, 39.74], [0.42, 0.63, 38.9], [7.38, 8.29, 38.16], [0.19, 0.49, 37.3], [8.22, 10.56, 37.14], [9.21, 13.01, 37.01], [7.31, 9.25, 36.87], [3.49, 10.99, 36.74], [1.64, 0.44, 36.59], [9.33, 11.51, 36.44], [7.85, 8.45, 35.58], [9.07, 11.48, 34.84], [7.62, 8.3, 33.99], [2.57, 13.75, 33.83], [5.16, 11.58, 33.69], [8.99, 12.44, 33.55], [6.78, 9.56, 33.42], [1.72, 8.26, 33.28], [1.15, 0.83, 33.12], [2.19, 11.64, 32.27], [0.89, 0.81, 31.53], [9.27, 11.43, 30.67], [7.5, 7.59, 30.22], [8.43, 10.07, 30.35], [4.9, 10.93, 30.18], [8.44, 12.68, 30.1], [3.37, 11.4, 29.97], [8.6, 8.62, 29.63], [1.53, 1.03, 29.04], [8.48, 8.71, 28.01], [1.21, 0.81, 27.48], [8.96, 11.13, 27.14], [2.86, 13.36, 27.29], [8.15, 9.78, 26.82], [4.23, 11.18, 27.0], [6.55, 10.02, 26.8], [2.89, 11.95, 26.43], [8.46, 9.35, 25.29], [1.98, 6.4, 44.6], [6.73, 7.74, 42.62], [3.27, 8.69, 43.76], [6.07, 6.48, 43.32], [2.31, 7.37, 43.47], [5.81, 9.0, 42.79], [2.54, 3.39, 42.68], [4.29, 9.54, 42.9], [3.07, 6.72, 42.12], [3.81, 9.61, 41.33], [2.72, 6.54, 40.59], [6.58, 7.34, 40.67], [1.87, 5.17, 40.32], [5.55, 6.03, 40.15], [1.81, 7.7, 39.94], [4.11, 6.61, 39.74], [1.97, 3.68, 39.74], [4.55, 9.88, 38.9], [1.65, 3.67, 38.16], [4.32, 9.73, 37.3], [2.49, 5.94, 37.14], [3.47, 8.39, 37.01], [1.57, 4.63, 36.87], [5.1, 6.37, 36.74], [5.77, 9.69, 36.59], [3.59, 6.88, 36.44], [2.11, 3.82, 35.58], [3.33, 6.86, 34.84], [1.88, 3.68, 33.99], [4.18, 9.13, 33.83], [6.76, 6.96, 33.69], [3.26, 7.82, 33.55], [1.05, 4.94, 33.42], [3.33, 3.63, 33.28], [5.28, 10.08, 33.12], [3.8, 7.01, 32.27], [5.02, 10.05, 31.53], [3.56, 6.86, 30.67], [1.66, 3.14, 30.6], [2.71, 5.51, 30.4], [6.52, 6.3, 30.16], [2.74, 8.09, 30.05], [5.0, 6.8, 29.96], [2.82, 3.99, 29.86], [5.3, 9.89, 29.02], [2.6, 3.9, 28.27], [5.08, 9.89, 27.42], [3.46, 6.02, 27.01], [4.31, 8.52, 26.99], [2.5, 4.71, 26.89], [6.03, 6.58, 26.67], [8.3, 5.2, 26.71], [4.5, 7.06, 26.31], [2.91, 3.74, 25.67]], "largest_force_eV_per_A": 0.047}, "notes_on_the_results": {"warnings": ["The slab of SiO₂ carries a field. The values are less sure for that.", "Alone, the slab of SiO₂ has states deep in its gap, as a face that isn't fully reconstructed does. Its bare levels, the dipole and the work may therefore be far from a real surface's, and so may the line-up where the crystals hardly bond.", "The joined cell has rearranged, moving an atom of Cu in CuAlTe₂ by 1.5 Å, and another search could end elsewhere.", "Alone, the slab of SiO₂ has rearranged, moving an atom of O by 1.9 Å. Its bare levels are that slab's, and the work is measured against it.", "The joined cell is the search's own, and wasn't started again from the lower bare film, so it may not be the lowest. A lower one would have a higher work, and could have another line-up and dipole.", "The comparison with measurements had each search's own bare slabs and joined cell, so it doesn't test a work that is found this way."], "why_null": "Values of valence_offset_eV, conduction_offset_eV, interface_dipole_eV and alignment that aren't known to be sound are left out."}, "run_times": ["structure search with the learned potential PET-MAD and D3 (234 atoms): 1,215 s on 16 vCPUs (AMD EPYC).", "r²SCAN+rVV10 potentials and edges of a bulk crystal in our DFT code, 2 runs (8 to 9 atoms): 8 s each on 16 vCPUs (AMD EPYC).", "HSE06 band edges of a bulk crystal in our DFT code, 2 runs (8 to 9 atoms): 16 to 17 s each on 16 vCPUs (AMD EPYC).", "r²SCAN+rVV10 relaxation of a slab in our DFT code, 3 runs (72 to 234 atoms): 89 to 911 s each on 16 vCPUs (AMD EPYC, Intel Xeon).", "r²SCAN+rVV10 single point of a slab in our DFT code, 3 runs (72 to 234 atoms): 62 to 557 s each on 16 vCPUs (AMD EPYC, Intel Xeon).", "r²SCAN+rVV10 relaxation of the film that starts from the table's slab in our DFT code (162 atoms): 266 s on 16 vCPUs (Intel Xeon).", "r²SCAN+rVV10 single point of the film that starts from the table's slab in our DFT code (162 atoms): 120 s on 16 vCPUs (Intel Xeon).", "HSE06 band edges of CuAlTe₂, at listed points and over the zone, in our DFT code (8 atoms): 19 s on 16 vCPUs (AMD EPYC).", "HSE06 band edges of SiO₂, at listed points and over the zone, in our DFT code (9 atoms): 8 s on 16 vCPUs (AMD EPYC)."]}